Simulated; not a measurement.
{"formula": "Ta6O13(TeO3)2", "space_group": "P6_3/m", "property": "effective masses", "method": {"name": "r²SCAN+rVV10 without spin–orbit coupling or phonons, as the bare bands' conductivity masses, averaged over each edge's carriers at 300 K", "program": "The DFT code and BoltzTraP2 26.3.1", "known_error": "In our tests against HSE06 with spin–orbit coupling, r²SCAN's mean masses were 8% off for the electrons of 12 semiconductors and 13% off for the holes of nine, which were mostly too light."}, "notes": ["A carrier's mass is the harmonic mean over directions.", "The distance to the next band is the least at one k-point, among the states within 0.1 eV of the edge.", "Spin–orbit coupling on its heavy atoms can change the masses markedly.", "Coordinates of k are in the reciprocal axes of the conventional cell.", "The remaining notes are on the crystal's structure and ground state.", "In a wide-gap oxide of Ti, V, Nb, Ta, Mo or W, the gap in r²SCAN+rVV10 is typically 0 to 15% below the measured edge of absorption, by our tests."], "structure": {"cell": {"a": 6.228, "c": 20.575}, "sites": [["Ta", "12i", 0.0015, 0.3615, 0.1588], ["Te", "4f", "1/3", "2/3", 0.5123], ["O", "4f", "1/3", "2/3", 0.1384], ["O", "4f", "1/3", "2/3", 0.6672], ["O", "6h", 0.036, 0.415, 0.25], ["O", "12i", 0.0007, 0.7536, 0.1567], ["O", "12i", 0.057, 0.6324, 0.561]], "relaxed_in": "r²SCAN+rVV10", "starting_structure": "a guess, made by putting other elements into another crystal's structure, and relaxing or resizing it with learned potentials"}, "values": {"electron_mass_mₑ": 2.2, "electron_masses_by_direction_mₑ": {"in the ab plane": 2.4, "along c": 1.9}, "electron_density_of_states_mass_mₑ": 6.5, "effective_density_of_conduction_states_at_300_K_per_cm3": 4.2e+20, "conduction_bottom_at": "near k = (0.12, 0.38, 0)", "distance_to_the_next_conduction_band_eV": 0.0, "hole_mass_mₑ": 2.3, "hole_masses_by_direction_mₑ": {"in the ab plane": 7.1, "along c": 0.96}, "hole_density_of_states_mass_mₑ": 3.3, "effective_density_of_valence_states_at_300_K_per_cm3": 1.5e+20, "valence_top_at": "Γ", "distance_to_the_next_valence_band_eV": 0.0}, "ground_state": {"method": "r²SCAN+rVV10", "program": "dft", "energy_above_hull_meV_per_atom": 0, "magnetic_order": "none"}, "run_times": {"this_property": ["r²SCAN+rVV10 single point with band energies, 7 runs (54 atoms, 32 k-points): from 11 s (bands at 1 k-point) to 4.1 min (bands at 320 k-points) on 16 vCPUs, summing to 12 min.", "BoltzTraP2, band interpolation and Boltzmann transport (54 atoms, 24 bands, 608 irreducible k-points): 15 s on 4 vCPUs (Intel Xeon).", "Together these used 3.3 vCPU-hours."]}}